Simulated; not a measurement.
{"formula": "TaAl", "space_group": "Cmcm", "property": "Bader charges", "method": {"name": "r²SCAN, with Bader's analysis of the density", "program": "our DFT code", "known_error": "In our tests on over 100 crystals, our DFT code's and VASP's mean charges of an element differed by 0.01 e in the median, and by about 0.3 e at most, in perchlorates, where our DFT code's match a calculation with all the electrons."}, "notes": ["A Bader charge is not an oxidation state: in a salt it's usually smaller, and in an alloy it also counts how the atoms share the space.", "Our own script averages the atoms' charges, and gives any maximum of the density on a bond between two like atoms of a non-metal or metalloid to those atoms.", "Electrons between the atoms, as in an electride, count as an atom's unless the density has a maximum there.", "The values leave out spin–orbit coupling."], "caution": "The crystal's structure or ground state is in some doubt; see the notes after the results.", "values": {"mean_charges_e": {"Ta": 0.04, "Al": -0.04}, "mean_basin_volumes_Å3": {"Ta": 18.8, "Al": 14.3}}, "structure": {"cell": {"a": 2.898, "b": 10.478, "c": 4.356}, "sites": [["Ta", "4c", 0, 0.1717, 0.25], ["Al", "4c", 0, 0.4312, 0.25]], "relaxed_in": "r²SCAN", "starting_structure": "a guess, made by putting other elements into a known structure and scaling its cell"}, "ground_state": {"method": "r²SCAN", "program": "our DFT code", "energy_above_hull_meV_per_atom": 75, "magnetic_order": "none"}, "notes_on_the_results": {"notes": ["The remaining notes are on the crystal's structure and ground state.", "The crystal's relaxation moved far from the starting structure.", "Another structure of this formula, one built by analogy with a form of VAl, in space group Cmmm, lies 24 meV per atom below the crystal."]}, "run_times": {"this_property": ["Our DFT code, r²SCAN single point with Bader charges (4 atoms, 3,600 k-points): 18 s on 4 vCPUs (AMD EPYC)."]}}